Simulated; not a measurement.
{"film": "amorphous InGaZnO₄ of low density (5.24 g/cm³)", "defect": "one F in place of an O", "series": "F atoms in place of O in amorphous InGaZnO₄ of low density (5.24 g/cm³), from site to site", "method": "Plane-wave PAW DFT in our DFT code, at the one k-point (¼, ¼, ¼) and at the film's own fixed lattice. r²SCAN found the structures, with the middle of a smooth cutoff at 330 eV in the searches and then at 540 eV. HSE06, DD-PBE0 and HISS are single points at those structures, at 510 eV. DD-PBE0 has 1/ε∞ = 0.307 of exact exchange, by the film's calculated ε∞, and HISS is a double range-separated hybrid. An even number of electrons was relaxed without spin, and then tested for a lower magnetic state in r²SCAN, but not in the hybrids. \"HSE06, relaxed\" is no single point, but has each structure converged again in HSE06. At each charge DFT relaxed starting structures about the site. Where a first round of those gave a form of the wanted sort, with an even number of electrons, a learned potential proposed more. The lowest form of that sort was taken, which needn't be the lowest in the cell. Where hops were searched, it then settled, step by step, into any lower minimum that it reaches with its charge kept, either over less than 0.2 eV or, if that minimum is no hop away, by a way no higher than its lowest hop. The film wasn't annealed about it. At +1 it's the ion F⁻ at the chosen O's site, or within 2.5 Å of it. At −1, r²SCAN searched for a form that traps two further electrons on metals, of which one lies within 4.2 Å of that site or of the ion. Where there is none, or the level (+1/−1) lies over the conduction edge, it's a shallow donor as far as this search shows, and any such trap is at most metastable. Its starts had the ion at or beside its site, so that form and level are for an ion that has had no time to diffuse away. Parting into a neutral vacancy and a distant ion is often lower, and is estimated apart, where both were calculated. That adds the vacancy's formation energy to that of the added ion that is its cell's lowest in r²SCAN, with no interaction or barrier. Charge 0 wasn't searched, since all three traps of one electron that we tested gave it to the band in a larger cell. A hop moves the defect by over 1.5 Å, or changes which anions are bonded to each other. It keeps its charge all the way, and in r²SCAN has a barrier back of at least 0.15 eV. Ways on which the charge leaves for a band weren't aimed at, and don't count. A move of under 2.5 Å counts only if the ion both loses a metal and gains one. Changing places with an O was hardly searched. A hop may only cross the void that it's in, and leaving that can take several times as much, so the lowest doesn't show how mobile it is. Its hops were aimed at places between the film's atoms. Most leave its own site vacant, though an O may move in. Those by way of a second vacancy, which may be far lower, weren't searched. A hop's barrier is r²SCAN's highest saddle over the start, with no zero-point energy or correction for images. Where it has several, those within 0.1 eV of that one were tested too, and some lower ones, as where its prefactor is large. Its rate adds the waiting time over any of them that lengthens the wait by a quarter or more in some method. An untested one may still be the slowest. A rate is along that one way, and counts no time in any minimum but the start. A hop's end may fall further. A single hop may be undone, so these aren't the activation energies of diffusion. Climbing-image nudged elastic bands (NEBs) ran towards the likeliest neighbouring minima. A saddle was sought at each hump, and any that converged was relaxed down both sides, until saddles, or NEBs with no hump, joined the two ends, or a few rounds had run. The lowest hops found are given, with each sort of end in turn. Rates are from harmonic transition-state theory with quantum modes and no thermal expansion, times Skodje and Truhlar's tunnelling factor for a parabolic barrier. A prefactor is one saddle's rate divided by exp(−barrier/kT), so it includes the zero-point energy, which the barrier leaves out. Every method's rate has r²SCAN's prefactor, in which any other mode within 15 cm⁻¹ of zero counts as 15. The modes are the whole cell's, at the lower cutoff. Structures and charges are r²SCAN's. A way that was still unjoined after a few rounds of NEBs was dropped, unless those put it under every joined hop, in which case more were run. In, Ga and Zn count as bonded to O, F or N within 2.65, 2.35 and 2.5 Å, and to Cl within 0.35 more. Two anions are bonded within 2.1 Å, or 2.3 with Cl. A metal's count of O leaves out an added O₂. Its bond to O is broken or made if it passes that length by 0.15 Å on both sides.", "film's_making": "The film is modelled by 8 cubic, periodic and stoichiometric cells of 168 atoms, with no surface and no hydrogen of their own. A learned potential cooled each from a melt, at 10 K/ps from 1,900 to 700 K, in a swollen box that it then released, which left it less dense, with wider voids. r²SCAN relaxed the cells to zero pressure, though a cube keeps a shear stress of about 1 GPa, and aged them: it put a vacancy (neutral, and +2) or a proton at each O, or a hydride beside each metal atom, relaxed, undid that and relaxed again, and kept any form that was over 0.04 eV lower with no O–O or metal–metal bond. A wider search can still find lower ones. A sputtered or ALD film isn't made so, and its structure may differ.", "known_errors": "At 14 sites of seven such defects in two compositions, r²SCAN's search was repeated with about twice the starts and paths. Two, of F and Cl in an O's place, found lower starts and hadn't ended. Of the others' 14 lowest barriers, eight stayed within 0.05 eV, and six fell, by 3 to 23%, so a lower hop is often missed. Converged again in cells four times as large, in r²SCAN at the lower cutoff, 13 barriers moved by 0.06 eV (root mean square; 4% of their mean), and one of them by about 20%. Another, which moves 26 atoms, didn't converge there. At the same structures, 94 r²SCAN barriers, none of them O₂'s, differed in VASP by 0.05 eV (root mean square; 4% of their mean), and the oxide ion's by 9%. Against the RPA at the same structures, 131 barriers of F, Cl, N₂ and the oxide ion differed by 8% in r²SCAN, 4% in HSE06, 5% in DD-PBE0 and 14% in HISS (root mean squares, over their mean of 1.3 eV). These defects' prefactors weren't tested, and nor was the harmonic approximation.", "lab_check": "We know of no measured barrier or rate that is surely this defect's, so these values are unchecked.", "cell": {"atoms": "In24 Ga24 Zn24 O96", "side_Å": 13.5, "film's_density_g/cm³": 5.24}, "site": "cell 4, site 124 (In2Zn2), an O that was chosen at random, apart from its cell's others", "charges": [{"charge": "+1", "start": {"it_is": "a fluoride ion", "its_anions": [{"atom": "F", "its_metals_(and_how_many_O_each_has)": "Zn at 2.10 Å (4 O), Zn at 2.13 Å (3 O), In at 2.23 Å (4 O)", "Bader_charge_e": -0.8}]}, "search": "18 relaxations at neighbouring places, 9 NEBs and 11 saddles, some of which may be the same", "hops": [{"hop": "F moves to another place", "its_move_Å": 4.26, "its_metals": {"kept": "none", "lost": "InZn2", "gained": "In2"}, "from_its_site_at_the_start_and_the_end_Å": [0.5, 4.6], "an_O_ends_within_1_Å_of_where_it_was": false, "saddles_on_the_way": 2, "film's_change": {"furthest_move": "F by 4.26 Å", "move_over_0.5_Å": "1 F, 1 Zn and 1 O", "bonds_broken": "1 Zn–O", "bonds_made": "1 Zn–O"}, "saddle": {"its_unstable_mode_moves_most": "F", "its_anions": [{"atom": "F", "its_metals_(and_how_many_O_each_has)": "In at 2.05 Å (4 O)", "Bader_charge_e": -0.78}], "atoms_within_3.5_Å_of_the_moving_F_xyz": "F 0.00 0.00 0.00; In 0.88 1.79 -0.46; Zn 1.61 -0.80 1.84; O 1.48 1.22 1.72; O -1.22 -1.22 -2.19; O -0.05 -1.25 2.68; In -0.30 1.52 2.62; O 1.22 1.30 -2.53; Zn 0.14 -0.14 -3.23; O -0.53 3.25 -0.80; O -2.34 -2.49 0.35; O 3.33 -0.62 0.86", "imaginary_wavenumber_cm⁻¹": 98}, "end": {"it_is": "a fluoride ion", "its_anions": [{"atom": "F", "its_metals_(and_how_many_O_each_has)": "In at 2.15 Å (4 O), In at 2.19 Å (5 O)", "Bader_charge_e": -0.78}]}, "end_over_the_start_eV": {"r²SCAN": 1.11, "HSE06": 1.19, "DD-PBE0": 1.25, "HISS": 1.32, "HSE06, relaxed": 1.18}, "barrier_eV": {"r²SCAN": 1.6, "HSE06": 1.64, "DD-PBE0": 1.7, "HISS": 1.76, "HSE06, relaxed": 1.63}, "barrier's_range_across_methods": {"eV": 0.16, "percent_of_their_mean": 10}, "zero-point_change_eV": -0.01, "other_saddles_that_slow_it": [{"over_r²SCAN's_highest_eV": {"r²SCAN": -0.1, "HSE06": -0.04, "DD-PBE0": -0.06, "HISS": -0.05}, "imaginary_wavenumber_cm⁻¹": 104, "zero-point_change_eV": -0.02, "prefactor_THz": {"100 °C": 9.9, "250 °C": 9.6, "400 °C": 9.5}}], "rates": {"100 °C": {"prefactor_THz": 21.0, "log10_of_the_rate_per_second": {"r²SCAN": -8.4, "HSE06": -9.0, "DD-PBE0": -9.7, "HISS": -10.6, "HSE06, relaxed": -8.9}, "range_in_decades": 2.3}, "250 °C": {"prefactor_THz": 21.0, "log10_of_the_rate_per_second": {"r²SCAN": -2.2, "HSE06": -2.7, "DD-PBE0": -3.2, "HISS": -3.9, "HSE06, relaxed": -2.6}, "range_in_decades": 1.7}, "400 °C": {"prefactor_THz": 21.0, "log10_of_the_rate_per_second": {"r²SCAN": 1.2, "HSE06": 0.7, "DD-PBE0": 0.4, "HISS": -0.2, "HSE06, relaxed": 0.8}, "range_in_decades": 1.4}}, "notes": ["Its rates count the other saddle given too, while the barrier and the prefactor beside them are those of r²SCAN's highest alone. A height over it is from single points at both saddles, as the search left them, with spin tested only at a narrow gap. Relaxed HSE06 takes HSE06's."]}], "barriers_of_the_other_hops_that_were_found,_in_r²SCAN_at_the_lower_cutoff_eV": [2.04, 2.21, 2.45]}], "note_on_the_runs": "A run of rough relaxations has up to four, with the time of all and the steps of the longest.", "run_times": ["rough r²SCAN relaxations of a search, in our DFT code, 5 runs (168 atoms): 662 to 3,180 s each on 4 vCPUs (AMD EPYC, Intel Xeon).", "rough r²SCAN bands, with their saddles and descents, in our DFT code, 9 runs (168 atoms): 522 to 3,370 s each on 4 vCPUs (AMD EPYC, Intel Xeon).", "r²SCAN saddle search and single point, in our DFT code (168 atoms): 284 s on 8 vCPUs (AMD EPYC).", "single points in HSE06, DD-PBE0, HISS, with the search for lower states, in our DFT code, 2 runs (168 atoms): 41 to 53 s each on one H100.", "HSE06 saddle search and single point, in our DFT code (168 atoms): 31 s on one H100.", "r²SCAN relaxation and single point, in our DFT code (168 atoms): 494 s on 8 vCPUs (Intel Xeon).", "HSE06 relaxation and single point, in our DFT code (168 atoms): 25 s on one H100.", "the whole cell's rough r²SCAN force constants, by finite differences, in our DFT code, 3 runs (168 atoms): 233 to 236 s each on one H100.", "single points in r²SCAN, HSE06, DD-PBE0, HISS, with the search for lower states, in our DFT code, 2 runs (168 atoms): 42 to 56 s each on one H100."]}